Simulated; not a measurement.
{"what": "One Ar atom of 50 eV hits bare Si(111), with adatoms and rest atoms (2×2), along the normal, as an ion from a plasma would", "aimed_at": "a point 0.1 Å from the highest Si atom", "series": "Other records change one of the energy, the projectile, the angle, the aim and the surface.", "method": "Born–Oppenheimer dynamics on r²SCAN forces from plane-wave PAW DFT in VASP, at a cutoff of 400 eV, with the PAW files Si_GW, H_GW and Ar_GW, the Γ point, Gaussian smearing of 0.08 eV and no dipole correction. Our script moved the atoms by velocity Verlet, with a varying time step. The slab was relaxed in r²SCAN, to forces of 0.03 eV/Å, and starts at rest, with no thermal or zero-point motion. The Ar arrives as a neutral atom with 50 eV far from the surface, and stands for an ion that has been neutralised on its way in. The atoms at the slab's back are on weak springs, with friction and a mass of at least 16 daltons, so that they take up the shock as a deep solid would. Atoms over 5.0 Å to the side of the first contact have a weaker friction, which takes up what would have spread sideways, unless the projectile has touched them or they're off their sites. Spin-polarised states are tried as atoms come loose. They're also tried every 70 steps while a bond is broken. If a trial's state is lower, and the atom or group that gains the moment is loose, that gets the difference back as motion, having been pulled back by too high a state. Otherwise the difference is lost. Whatever comes clear of the slab is taken out of the cell, and its energy is corrected for the rest of its way by calculating it and the slab apart. The run ends 60 fs after the last atom had 1 eV or was on its way out, or at a limit of time or steps. It goes on for up to 510 fs after the hardest collision while a halogen, or a projectile heavier than He, is driven in and most of the energy is potential, since it may then rebound. If a bond has changed, an atom other than H is over 2 Å from its place, or the slab has gained or lost an atom, it's then relaxed with its back held, which is a sudden quench. Any fall to another spin state that VASP made by itself, between trials, counts in the total's error.", "surface": "The slab was cut from the bulk crystal, with 3 bilayers, adatoms on T4 sites and an H-capped back. The lowest bilayer and its H are held. The (2×2) pattern is a model of the real face's larger 7×7 reconstruction. The cell is Si₇₅H₁₂, over 154 Å², and 9.7 Å thick. Here only 36 atoms count as its back, and the rest are free.", "known_errors": "This is one trajectory, and no yield or mean. The first collision changes smoothly with the aim and the energy, but what leaves and what damage stays can change wholly with a shift of a few tenths of an Å, as a real surface's vibrations would bring. The surface is undamaged, where one under a plasma is soon disordered. The electrons stay in their ground state, so an ion's neutralisation energy and any heating of the electrons are left out. The usual cells' sizes and frictions were tested with the learned potential NEP89 and a ZBL repulsion, on 780 impacts of Ar at 25 to 75 eV on 13 surfaces, against cells of about 800 to 1,500 atoms, which for the amorphous ones were wider but no deeper. The projectile's fate was the same in 97%, and the energy that it kept differed by a mean 0.4% of the impact's. Where either cell lost an atom off its top, both lost as many in about 70%. The counts of broken bonds differed by 28% of their mean. This sort of impact hasn't been checked against measurements.", "depths": "Depths count down from the host's top, which is the highest atom of its own elements in the slab at rest, outside any loose molecule, and are negative above that. Bonds are judged by distance.", "first_atoms_near_the_line_of_flight_in_r²SCAN": [{"atom": "Si", "depth_Å": 0.0, "off_the_line_by_Å": 0.1, "bonded_to": "4 Si", "its_shortest_bond_Å": 2.4}, {"atom": "Si", "depth_Å": 2.4, "off_the_line_by_Å": 0.1, "bonded_to": "5 Si", "its_shortest_bond_Å": 2.27}, {"atom": "Si", "depth_Å": 4.67, "off_the_line_by_Å": 0.1, "bonded_to": "4 Si", "its_shortest_bond_Å": 2.27}], "outcome_in_r²SCAN": "The Ar is reflected, and keeps 1.15 eV (2.3% of its energy). Knocked out through the back: Si. The impact reaches the slab's back, so the slab wasn't relaxed.", "the_trajectory_in_r²SCAN": {"fs": 252, "steps": 153, "the_projectile's_greatest_depth_Å": -0.64, "its_closest_approaches_Å": {"Si": 1.33}, "falls_to_a_lower_electronic_state": ["0.32 eV at 63 fs", "0.21 eV at 75 fs, of which 0.21 went back into motion"], "what_came_clear": [{"what": "Si", "through": "the back", "clear_after_fs": 83, "from_depths_Å": [4.7], "kinetic_energy_far_away_eV": 35.07, "degrees_from_the_normal": 1, "cost_of_the_rest_of_its_way_when_taken_out_eV": 0.08}, {"what": "Ar", "through": "the top", "clear_after_fs": 120, "kinetic_energy_far_away_eV": 1.15, "degrees_from_the_normal": 32, "turned_by_degrees": 148, "cost_of_the_rest_of_its_way_when_taken_out_eV": 0.03}], "greatest_kinetic_energy_of_one_of_the_slab's_atoms_eV": {"Si": {"in_the_trajectory": 38.93, "from_a_head-on_collision_of_two_free_atoms": 48.48}}, "where_the_energy_is_at_the_end_eV": {"the_motion_of_all_that_left": 36.22, "the_motion_of_all_that_stayed": 2.85, "potential_energy": 7.96, "taken_up_by_friction": 2.5, "lost_in_changes_of_electronic_state": 0.32, "lost_by_the_total's_error": 0.15}, "some_steps": {"columns": ["fs", "the projectile's depth, Å", "its kinetic energy, eV", "its nearest atom, Å", "the slab's kinetic energy, eV", "the potential energy, eV"], "rows": [[0.8, -3.77, 50.01, "Si 3.77", 0.0, -0.01], [5.0, -3.12, 49.96, "Si 3.12", 0.0, 0.05], [9.2, -2.47, 49.45, "Si 2.47", 0.0, 0.55], [13.4, -1.82, 46.59, "Si 1.84", 0.08, 3.31], [18.1, -1.19, 22.56, "Si 1.34", 7.09, 20.53], [19.2, -1.09, 14.3, "Si 1.33", 14.25, 21.66], [42.3, -0.64, 0.27, "Si 2.36", 42.71, 6.85], [75.4, -1.08, 1.1, "Si 3.30", 38.89, 9.05], [101.6, -1.61, 1.18, "Si 4.11", 2.27, 10.09], [143.6, null, null, null, 3.67, 8.18], [227.6, null, null, null, 2.7, 8.42]]}}, "the_hardest_collision": {"about": "The step with the greatest force on the projectile, before anything had left. Its potential energy counts from the slab at rest and the projectile far away, and is a single point in each method on r²SCAN's structures. ", "fs": 19.2, "depth_Å": -1.09, "nearest_atom": "Si", "distance_Å": 1.33, "r²SCAN_force_eV_per_Å": 87.2, "the_projectile's_kinetic_energy_eV": 14.3, "potential_energy_eV": {"r²SCAN": 21.65, "r²SCAN+rVV10": 21.55, "PBEsol": 21.31, "RPBE": 22.34}, "the_methods'_spread": "1.03 eV, which is 2% of the impact's energy", "potential_energy_in_tests_eV": {"r²SCAN with more k-points": 21.66}}, "starting_structure": {"about": "36 atoms at and beneath the first contact, relaxed in r²SCAN. All places are in Cartesian Å, with x and y from the aim, and z from the host's top. The line of flight crosses x = y = 0 at z = 0.00.", "cell": [[13.315, 0.0, 0.0], [-6.657, 11.531, 0.0], [0.0, 0.0, 23.7]], "r²SCAN_gap_on_these_k-points_eV": 0.8, "atoms": ["Si -0.09 -0.03 0.00", "Si 4.34 -0.03 -0.70", "Si -2.31 3.81 -0.70", "Si -2.31 -3.88 -0.70", "Si 0.96 1.79 -1.28", "Si 0.96 -1.86 -1.28", "Si -2.20 -0.03 -1.28", "Si 4.46 3.81 -1.28", "Si 4.46 -3.88 -1.28", "Si 0.96 5.83 -1.28", "Si 0.96 -5.90 -1.28", "Si -5.70 1.99 -1.28", "Si -5.70 -2.06 -1.28", "Si 3.31 1.76 -1.81", "Si 3.31 -1.83 -1.81", "Si -0.24 3.81 -1.81", "Si -0.24 -3.88 -1.81", "Si -3.35 2.01 -1.81", "Si -3.35 -2.08 -1.81", "Si 6.42 -0.03 -1.81", "Si -3.35 5.61 -1.81", "Si -3.35 -5.68 -1.81", "Si -0.09 -0.03 -2.40", "Si 3.23 1.90 -4.21", "Si 3.23 -1.97 -4.21", "Si -0.08 3.81 -4.21", "Si -0.08 -3.88 -4.21", "Si -3.43 1.88 -4.21", "Si -3.43 -1.94 -4.21", "Si -0.09 -0.03 -4.67", "Si 2.13 3.81 -5.07", "Si 2.13 -3.88 -5.07", "Si -4.53 -0.03 -5.07", "Si 2.19 -0.03 -5.11", "Si -1.24 1.95 -5.11", "Si -1.24 -2.02 -5.11"]}, "run_times": ["r²SCAN relaxation in VASP (87 atoms): 328 s on 32 vCPUs (Intel Xeon).", "single points of a free atom or molecule in VASP, in several spin states (r²SCAN), 2 runs (1 atoms): 32 to 36 s each on 16 vCPUs (AMD EPYC, Intel Xeon).", "a leg of a r²SCAN trajectory in VASP (88 atoms): 6,890 s on 32 vCPUs (AMD EPYC).", "single points in VASP (r²SCAN, r²SCAN+rVV10, PBEsol, RPBE), 2 runs (87 to 88 atoms): 107 to 129 s each on 32 vCPUs (AMD EPYC).", "single points of a free atom or molecule in VASP, in several spin states (r²SCAN, r²SCAN+rVV10, PBEsol, RPBE) (1 atoms): 54 s on 16 vCPUs (AMD EPYC).", "r²SCAN single point in VASP, with Bader's charges by critic2 (87 atoms): 107 s on 32 vCPUs (AMD EPYC).", "single point in VASP (r²SCAN), 2 runs (87 to 88 atoms): 169 to 183 s each on 32 vCPUs (AMD EPYC, Intel Xeon)."]}